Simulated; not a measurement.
{"reaction": "WH2Cp2 + SiHCl → WH(SiH2Cl)Cp2", "what": "Insertion in the gas: SiHCl inserts into the W–H bond.", "abbreviations": {"Cp": "cyclopentadienyl, C5H5"}, "about": "One reaction of two uncharged molecules in the gas. The first is a precursor for atomic layer or chemical vapour deposition, a fragment of one or the product of its earlier exchanges, and the other a co-reactant, etchant, by-product or radical that it may meet. Such reactions run where doses overlap, and are only analogues of those on a surface. The reaction was listed by rule, so the same pair may react faster in another way, and its molecules may never have been made. Each is taken as a monomer, though some, such as BH3 and many of Al's, dimerise. Formulas show which atoms are joined, and no multiple bonds.", "method": {"program": "PySCF 2.15.1, in Gaussian basis sets with density fitting. Elements beyond Kr have scalar-relativistic core potentials, and lighter ones no relativity.", "search": "The learned potential OrbMol-v2 searched each molecule's shapes, conformers and spins. It sought the path from random guesses with the bonds half made, and by drawing the free molecules together, and followed each saddle down on both sides. Isomers of one complex are taken to interconvert freely.", "structures": "The lowest few forms of each molecule and the lowest path's saddles were relaxed in ωB97X-D3(BJ), in def2-TZVP with def2-SVP on C and H. So were that path's intermediates, and the reactants' complex and the deepest one where the potential binds them by over 34 kJ/mol, in one whole spin. That functional also gave the harmonic vibrations (by finite differences), the dipoles, the Mayer bond orders and the Hirshfeld charges, whose free atoms are spherical, spin-restricted Hartree–Fock ones.", "energies": "Single points on those structures in def2-TZVPD, with no counterpoise correction. ωB97M-V is the main method, and each molecule has the spin that is lowest in it. Open shells are unrestricted, and so is a singlet saddle, pair's complex or molecule with a partly filled d shell, where ωB97X-D3(BJ) finds that lower. Those states were tested for stability only in that functional, from which the others start. The d⁰ molecules of Cr, Ru and Os were tested too, unless a doubt says otherwise, but are taken as open shells only where all four functionals prefer that by 8 kJ/mol or more, since exact exchange favours it. Other singlet molecules are restricted and untested. r²SCAN has no exact exchange, and usually puts barriers too low. Spin–orbit coupling is left out, but for the levels of free O, OH and halogen atoms, which are from separate first-order PBE0 runs in our DFT code.", "thermal_terms": "Ideal gases at 1 bar, of rigid rotors with unscaled harmonic vibrations, each in one conformer. The entropy of modes under about 100 cm⁻¹ is damped by Grimme's formula. All the methods share these terms.", "rates": "Transition-state theory from the free reactants over each saddle, with Eckart's tunnelling. That is in series with their meeting, as hard spheres 5 Å across, and with the products' parting, by detailed balance with such a meeting (or for a single product, with its falling apart at kT/h). They're forward rates, in the limit of high pressure, with any complex in a steady state. An error of 10 kJ/mol changes one eightfold at 300 °C. The shared entropies' error can be tenfold too, and isn't in the spread."}, "known_errors": ["Against measurements on small molecules, ωB97M-V missed three of our five marks. Its reaction enthalpies are off by 7 kJ/mol on average (8%) in 27 cases with no transition metal, which passed, and by 20 (24%) in 14 with one, which missed. Its 16 rates of abstraction are off threefold on average, which passed. Its 12 other rates are off twentyfold, and their changes between like cases by 106%, which missed. The worst are its only two of transition metals: Ti(NMe2)4 with NH3 is ten million times too slow, for no known reason, and Fe(CO)4 with H2, which changes spin, 20,000 times too fast. Its 20 activation energies are off by 7 kJ/mol (42%), which missed. In that order CCSD(T), which lacks that Ti case, is off by 6%, 16%, elevenfold, eightfold and 21%. Four more cases have no calculated rate. Nearly all the rates are of silanes and germanes, and none is of Mo, W, Ru, Rh or Ir, nor of an exchange between centres, a silylation, an addition to an oxo or a transfer of O.", "In 47 random cases with a rate, most of them small, a separate search from other random starts gave one over ten times higher in 1 (2%), by 300,000 times, and over ten times lower in 2.", "DFT refines only the potential's lowest saddle for a stage, unless that fails. "], "molecules": {"WH2Cp2": {"spin": "singlet", "reacting_bonds": ["W–H 1.70 Å, order 0.90"], "charges_e": ["W +0.17"], "dipole_D": 1.55, "symmetry_number": 2}, "SiHCl": {"spin": "singlet", "dipole_D": 1.05, "symmetry_number": 1}, "WH(SiH2Cl)Cp2": {"spin": "singlet", "reacting_bonds": ["W–Si 2.48 Å, order 0.95", "Si–H 1.49 Å, order 0.95"], "charges_e": ["W +0.15", "Si +0.14"], "dipole_D": 4.89, "symmetry_number": 1}}, "the_parted_bond_in_the_product": "W–H 3.40 Å, order 0.00", "reaction_enthalpy_at_298_K_kJ_mol": {"ωB97M-V": -241.9, "PW6B95-D3(BJ)": -252.0, "PBE0-D3(BJ)": -261.1, "r²SCAN-D4": -255.7, "range": "19.2 kJ/mol, 8% of their mean size", "signs": "agree"}, "of_which_zero_point_kJ_mol": 12.3, "reaction_entropy_at_298_K_J_mol_K": -176.6, "ωB97M-V_reaction_free_energy_at_1_bar_kJ_mol": {"100 °C": -175.3, "200 °C": -156.8, "300 °C": -138.3, "400 °C": -119.9}, "paths": [{"whole_spin": "singlet", "tries": 208, "path": "The lowest found. A lower one may exist.", "stages": [{"saddle_between": "the reactants' complex and the product, by descents in DFT", "imaginary_mode_cm-1": "716i", "enthalpy_over_the_free_reactants_at_298_K_kJ_mol": {"ωB97M-V": -19.7, "PW6B95-D3(BJ)": -44.5, "PBE0-D3(BJ)": -52.2, "r²SCAN-D4": -54.3, "range": "34.6 kJ/mol, 81% of their mean size", "signs": "agree"}, "of_which_zero_point_kJ_mol": 5.7, "entropy_at_298_K_J_mol_K": -169.6, "parting": ["W–H 2.14 Å, order 0.22"], "forming": ["W–Si 2.69 Å, order 0.69", "Si–H 1.58 Å, order 0.73"], "charge_on_the_first_reactants_atoms_e": 0.34, "structure_Å": "W 0.00 0.00 0.00; C 0.41 1.32 -1.86; H 0.32 2.41 -1.84; C -0.60 0.42 -2.27; H -1.61 0.73 -2.55; C -0.14 -0.90 -2.14; H -0.69 -1.81 -2.39; C 1.22 -0.83 -1.67; H 1.91 -1.66 -1.57; C 1.57 0.56 -1.49; H 2.54 0.96 -1.22; C -0.68 -0.68 2.14; H -1.67 -0.51 2.55; C -0.30 -1.81 1.36; H -0.93 -2.67 1.13; C 1.09 -1.64 1.04; H 1.70 -2.38 0.53; C 1.54 -0.39 1.58; H 2.56 -0.01 1.57; C 0.43 0.19 2.28; H 0.42 1.14 2.80; H 0.12 1.61 0.46; H -2.08 -0.19 -0.48; Si -2.44 1.03 0.46; H -3.68 0.23 0.73; Cl -3.06 2.39 -1.06"}], "lowest_complexes_found": [{"what": "the reactants' complex", "enthalpy_over_the_free_reactants_at_298_K_kJ_mol": {"ωB97M-V": -82.4, "PW6B95-D3(BJ)": -95.1, "PBE0-D3(BJ)": -99.8, "r²SCAN-D4": -92.8, "range": "17.4 kJ/mol, 19% of their mean size", "signs": "agree"}, "entropy_at_298_K_J_mol_K": -165.3, "parting": ["W–H 1.75 Å, order 0.59"], "forming": ["W–Si 2.98 Å, order 0.46", "Si–H 1.85 Å, order 0.30"], "charge_on_the_first_reactants_atoms_e": 0.38}]}], "rates": {"°C": [100, 200, 300, 400], "log10_rate_constant_cm3_per_molecule_and_s": {"ωB97M-V": [-12.6, -13.0, -13.3, -13.4], "PW6B95-D3(BJ)": [-9.7, -10.4, -11.0, -11.5], "PBE0-D3(BJ)": [-9.5, -9.8, -10.4, -10.9], "r²SCAN-D4": [-9.5, -9.7, -10.2, -10.8], "range": [3.1, 3.3, 3.1, 2.6]}, "ωB97M-V_log10_chance_per_collision": [-3.1, -3.6, -3.9, -4.1], "ωB97M-V_limited_at_300_°C_by": "a saddle", "ωB97M-V_tunnelling_factor_at_the_highest_saddle": [1.0, 1.0, 1.0, 1.0]}, "doubts": ["A single product has to lose its energy in collisions, so at a reactor's low pressure the rate can be far lower, or the product may fall apart in another way.", "Some of these results are doubtful; see the notes after them."], "notes_on_the_results": {"doubts": ["Its highest saddle lies below the free reactants in electronic energy, where transition-state theory overstates the rate. No barrier was sought on the way into the complex before it."]}, "run_times": ["search over shapes, conformers and spins, with the learned potential OrbMol-v2, 2 runs (3 to 23 atoms): 14 to 240 s each on 4 vCPUs (AMD EPYC).", "ωB97X-D3(BJ) relaxations and vibrations, and single points in four functionals, in PySCF (23 atoms): 2,770 s on 8 vCPUs (Intel Xeon).", "ωB97X-D3(BJ) relaxations and vibrations, and single points in four functionals, in PySCF (3 atoms): 33 s on 4 vCPUs (AMD EPYC).", "search over shapes, conformers and spins, with the learned potential OrbMol-v2 (26 atoms): 181 s on 16 vCPUs (Intel Xeon).", "ωB97X-D3(BJ) relaxations and vibrations, and single points in four functionals, in PySCF (26 atoms): 2,691 s on 16 vCPUs (AMD EPYC).", "search for a reaction's path, with the learned potential OrbMol-v2, 2 runs (26 atoms): 1,580 to 1,848 s each on 16 vCPUs (AMD EPYC).", "ωB97X-D3(BJ) saddle search and vibrations, and single points in four functionals, in PySCF (26 atoms): 7,124 s on 16 vCPUs (Intel Xeon).", "ωB97X-D3(BJ) relaxation of a complex, its vibrations, and single points in four functionals, in PySCF (26 atoms): 5,296 s on 16 vCPUs (AMD EPYC)."]}